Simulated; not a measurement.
{"series": "Zn clusters on monolayer WSe₂", "what_changes": "the number of atoms", "about": "These values are gathered from the members' own records, and the series may have further members that aren't given here. A pair of members is compared in the methods that have both. The methods disagree on it if two put it in opposite orders, each by more than any stated margin, and it's otherwise too close to tell if one is within that margin. Signs are counted likewise. A percentage is null where the mean size is within the margin. Agreement between methods doesn't show that they're right.", "quantities": [{"quantity": "heaped less flat, for the whole cluster (positive if flat is lower), in eV", "methods_and_checks": ["Slab DFT in our DFT code, on the lowest flat and heaped clusters that a search with learned potentials and DFT found. Each semilocal method relaxed those, and any hybrid's or VASP's values are single points. A positive binding is a gain. One that breaks or much stretches a bond of the slab counts as reacted, and is used only where no other was found, or where most clusters react. A cluster is heaped if an atom sits on top of others, or stands over 1.2 Å above one and clearly further from the slab, so an upright one counts. Any other is called flat, and can be tilted, puckered or even three-dimensional. Either may be a saddle. This method missed our own marks against measurements. In r²SCAN+rVV10, dimers' binding on metals had a median error of 47% (0.09 eV; always guessing the measured median gives 34%), too strong in 6 of 14, with the right sign in 10 of 11 changes over 0.1 eV. Lone atoms' binding, nearly all on metals, had a median error of 26% (0.53 eV; always guessing the measured median gives 15%), too strong in 21 of 26, with the right sign in 48 of 62 changes over 0.1 eV. Whether the flat cluster of six is the lower gave the observed wetting in 50 of 59 pairs, and wrongly said 'wets' in 9 and 'does not wet' in 0, while guessing that metals alone are wetted gets 50. No nitride, silica or passivated face was among these. The search can miss a form's lowest cluster, and the slab, its mesh or a sheet's cell can be too small. A search of twice the effort from another seed, on 25 random pairs whose surface mostly stays intact, ended over 0.1 eV lower for 8 of 129 structures and as much higher for 1 (by at most 1.2 eV, or 11% of that one's binding against free atoms). It found 6 forms that the first hadn't, and missed 3. With a denser mesh (and a metal one layer thicker) or a wider sheet, the binding per atom of 12 clusters of four against free atoms moved by at most 0.09 eV (2%). Heaped less flat moved by at most 0.11 eV (10% of its mean size), but for one case whose new search missed the lowest heap, by 2.0 eV."], "members": [{"member": "2 atoms", "note": "Its own record lists doubts.", "r²SCAN+rVV10": 0.26, "PBEsol": 0.22, "rev-vdW-DF2": 0.17, "HSE06+D3(BJ)": 0.18}, {"member": "4 atoms", "r²SCAN+rVV10": -0.21, "PBEsol": -0.22, "rev-vdW-DF2": -0.11, "HSE06+D3(BJ)": 0.0}, {"member": "5 atoms", "note": "Its own record lists doubts.", "r²SCAN+rVV10": -0.01, "PBEsol": 0.01, "rev-vdW-DF2": 0.01}, {"member": "6 atoms", "note": "Its own record lists doubts.", "r²SCAN+rVV10": 0.26, "PBEsol": 0.24, "rev-vdW-DF2": 0.17, "HSE06+D3(BJ)": 0.37}], "agreement": {"margin": 0.05, "all methods": {"on_each_member's_sign": {"agree": 2, "disagree": 0, "too_close_to_tell": 2}, "on_each_pair's_order": {"agree": 5, "disagree": 0, "too_close_to_tell": 1}}, "PBEsol against r²SCAN+rVV10": {"on_each_member's_sign": {"agree": 3, "disagree": 0, "too_close_to_tell": 1}, "on_each_pair's_order": {"agree": 5, "disagree": 0, "too_close_to_tell": 1}, "mean_difference": -0.0125, "mean_absolute_difference_as_percent_of_the_mean_size": 12.2, "mean_absolute_difference_in_changes_between_members_as_percent_of_their_mean_size": 11.3}, "rev-vdW-DF2 against r²SCAN+rVV10": {"on_each_member's_sign": {"agree": 3, "disagree": 0, "too_close_to_tell": 1}, "on_each_pair's_order": {"agree": 5, "disagree": 0, "too_close_to_tell": 1}, "mean_difference": -0.015, "mean_absolute_difference_as_percent_of_the_mean_size": 40.5, "mean_absolute_difference_in_changes_between_members_as_percent_of_their_mean_size": 40.5}, "HSE06+D3(BJ) against r²SCAN+rVV10": {"on_each_member's_sign": {"agree": 2, "disagree": 0, "too_close_to_tell": 1}, "on_each_pair's_order": {"agree": 2, "disagree": 0, "too_close_to_tell": 1}, "mean_difference": 0.08, "mean_absolute_difference_as_percent_of_the_mean_size": 54.8, "mean_absolute_difference_in_changes_between_members_as_percent_of_their_mean_size": 61.7}}}, {"quantity": "binding of the last atom, against a lone adatom, in eV", "methods_and_checks": ["Slab DFT in our DFT code, on the lowest flat and heaped clusters that a search with learned potentials and DFT found. Each semilocal method relaxed those, and any hybrid's or VASP's values are single points. A positive binding is a gain. One that breaks or much stretches a bond of the slab counts as reacted, and is used only where no other was found, or where most clusters react. A cluster is heaped if an atom sits on top of others, or stands over 1.2 Å above one and clearly further from the slab, so an upright one counts. Any other is called flat, and can be tilted, puckered or even three-dimensional. Either may be a saddle. This method missed our own marks against measurements. In r²SCAN+rVV10, dimers' binding on metals had a median error of 47% (0.09 eV; always guessing the measured median gives 34%), too strong in 6 of 14, with the right sign in 10 of 11 changes over 0.1 eV. Lone atoms' binding, nearly all on metals, had a median error of 26% (0.53 eV; always guessing the measured median gives 15%), too strong in 21 of 26, with the right sign in 48 of 62 changes over 0.1 eV. Whether the flat cluster of six is the lower gave the observed wetting in 50 of 59 pairs, and wrongly said 'wets' in 9 and 'does not wet' in 0, while guessing that metals alone are wetted gets 50. No nitride, silica or passivated face was among these. The search can miss a form's lowest cluster, and the slab, its mesh or a sheet's cell can be too small. A search of twice the effort from another seed, on 25 random pairs whose surface mostly stays intact, ended over 0.1 eV lower for 8 of 129 structures and as much higher for 1 (by at most 1.2 eV, or 11% of that one's binding against free atoms). It found 6 forms that the first hadn't, and missed 3. With a denser mesh (and a metal one layer thicker) or a wider sheet, the binding per atom of 12 clusters of four against free atoms moved by at most 0.09 eV (2%). Heaped less flat moved by at most 0.11 eV (10% of its mean size), but for one case whose new search missed the lowest heap, by 2.0 eV."], "members": [{"member": "2 atoms", "note": "Its own record lists doubts.", "r²SCAN+rVV10": 0.2, "PBEsol": 0.25, "rev-vdW-DF2": 0.08, "HSE06+D3(BJ)": -0.12}, {"member": "3 atoms", "note": "Its own record lists doubts.", "r²SCAN+rVV10": 0.56, "PBEsol": 0.59, "rev-vdW-DF2": 0.28}, {"member": "4 atoms", "r²SCAN+rVV10": 0.51, "PBEsol": 0.51, "rev-vdW-DF2": 0.23}, {"member": "5 atoms", "note": "Its own record lists doubts.", "r²SCAN+rVV10": 0.38, "PBEsol": 0.39, "rev-vdW-DF2": 0.16}, {"member": "6 atoms", "note": "Its own record lists doubts.", "r²SCAN+rVV10": 0.79, "PBEsol": 0.77, "rev-vdW-DF2": 0.44}], "agreement": {"margin": 0.05, "all methods": {"on_each_member's_sign": {"agree": 4, "disagree": 1}, "on_each_pair's_order": {"agree": 9, "disagree": 0, "too_close_to_tell": 1}}, "PBEsol against r²SCAN+rVV10": {"on_each_member's_sign": {"agree": 5, "disagree": 0}, "on_each_pair's_order": {"agree": 9, "disagree": 0, "too_close_to_tell": 1}, "mean_difference": 0.014, "mean_absolute_difference_as_percent_of_the_mean_size": 4.5, "mean_absolute_difference_in_changes_between_members_as_percent_of_their_mean_size": 12.5}, "rev-vdW-DF2 against r²SCAN+rVV10": {"on_each_member's_sign": {"agree": 5, "disagree": 0}, "on_each_pair's_order": {"agree": 9, "disagree": 0, "too_close_to_tell": 1}, "mean_difference": -0.25, "mean_absolute_difference_as_percent_of_the_mean_size": 51.2, "mean_absolute_difference_in_changes_between_members_as_percent_of_their_mean_size": 38.2}}}, {"quantity": "energy per atom over the bulk metal, in eV", "methods_and_checks": ["Slab DFT in our DFT code, on the lowest flat and heaped clusters that a search with learned potentials and DFT found. Each semilocal method relaxed those, and any hybrid's or VASP's values are single points. A positive binding is a gain. One that breaks or much stretches a bond of the slab counts as reacted, and is used only where no other was found, or where most clusters react. A cluster is heaped if an atom sits on top of others, or stands over 1.2 Å above one and clearly further from the slab, so an upright one counts. Any other is called flat, and can be tilted, puckered or even three-dimensional. Either may be a saddle. This method missed our own marks against measurements. In r²SCAN+rVV10, dimers' binding on metals had a median error of 47% (0.09 eV; always guessing the measured median gives 34%), too strong in 6 of 14, with the right sign in 10 of 11 changes over 0.1 eV. Lone atoms' binding, nearly all on metals, had a median error of 26% (0.53 eV; always guessing the measured median gives 15%), too strong in 21 of 26, with the right sign in 48 of 62 changes over 0.1 eV. Whether the flat cluster of six is the lower gave the observed wetting in 50 of 59 pairs, and wrongly said 'wets' in 9 and 'does not wet' in 0, while guessing that metals alone are wetted gets 50. No nitride, silica or passivated face was among these. The search can miss a form's lowest cluster, and the slab, its mesh or a sheet's cell can be too small. A search of twice the effort from another seed, on 25 random pairs whose surface mostly stays intact, ended over 0.1 eV lower for 8 of 129 structures and as much higher for 1 (by at most 1.2 eV, or 11% of that one's binding against free atoms). It found 6 forms that the first hadn't, and missed 3. With a denser mesh (and a metal one layer thicker) or a wider sheet, the binding per atom of 12 clusters of four against free atoms moved by at most 0.09 eV (2%). Heaped less flat moved by at most 0.11 eV (10% of its mean size), but for one case whose new search missed the lowest heap, by 2.0 eV."], "members": [{"member": "2 atoms", "note": "Its own record lists doubts.", "r²SCAN+rVV10": 1.4, "PBEsol": 1.32, "rev-vdW-DF2": 0.91}, {"member": "3 atoms", "note": "Its own record lists doubts.", "r²SCAN+rVV10": 1.25, "PBEsol": 1.16, "rev-vdW-DF2": 0.84}, {"member": "4 atoms", "r²SCAN+rVV10": 1.19, "PBEsol": 1.11, "rev-vdW-DF2": 0.81}, {"member": "5 atoms", "note": "Its own record lists doubts.", "r²SCAN+rVV10": 1.18, "PBEsol": 1.09, "rev-vdW-DF2": 0.81}, {"member": "6 atoms", "note": "Its own record lists doubts.", "r²SCAN+rVV10": 1.1, "PBEsol": 1.02, "rev-vdW-DF2": 0.76}], "agreement": {"margin": 0.04, "all methods": {"on_each_member's_sign": {"agree": 5, "disagree": 0}, "on_each_pair's_order": {"agree": 7, "disagree": 0, "too_close_to_tell": 3}}, "PBEsol against r²SCAN+rVV10": {"on_each_member's_sign": {"agree": 5, "disagree": 0}, "on_each_pair's_order": {"agree": 9, "disagree": 0, "too_close_to_tell": 1}, "mean_difference": -0.084, "mean_absolute_difference_as_percent_of_the_mean_size": 6.9, "mean_absolute_difference_in_changes_between_members_as_percent_of_their_mean_size": 4.5}, "rev-vdW-DF2 against r²SCAN+rVV10": {"on_each_member's_sign": {"agree": 5, "disagree": 0}, "on_each_pair's_order": {"agree": 7, "disagree": 0, "too_close_to_tell": 3}, "mean_difference": -0.398, "mean_absolute_difference_as_percent_of_the_mean_size": 32.5, "mean_absolute_difference_in_changes_between_members_as_percent_of_their_mean_size": 50.7}}}]}